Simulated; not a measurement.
{"formula": "SrAl4Sb2O12", "space_group": "I4/m", "property": "infrared spectrum", "method": {"name": "r²SCAN, from the harmonic vibrations at Γ and the Born charges", "program": "dft", "known_error": "In our tests of r²SCAN on 200 measured infrared and Raman lines of 41 crystals, half of the frequencies were within 1.6% and nine in ten within 7%, soft ones worst, but no intensity was compared with a measurement."}, "notes": ["By symmetry, the optical modes are 16Ag + 15Bg + 13Eg, seen in Raman spectra alone; 12Au + 15Eu, seen in infrared spectra alone; and 12Bu, seen in neither.", "Only a few kinds of bond are examined in naming a mode's motion, so it may also stretch others.", "The lines are at their harmonic, transverse frequencies. Stability away from Γ wasn't calculated. Intensities are areas, averaged over directions and for a mole of the formula as it's written. A relative one has the largest as 100, and is null where symmetry forbids the line. Brackets give the direction of the field that is absorbed. Only the main shares of the kinetic energy are given.", "The values leave out spin–orbit coupling.", "The remaining notes are on the crystal's structure and ground state.", "The gap in r²SCAN is typically 20 to 30% too narrow, by our tests."], "caution": "Some of these results are doubtful; see the notes after them.", "values": {"infrared_active_lines": 27, "strongest_line_cm-1": 515, "its_intensity_km_per_mol": 3202, "total_intensity_km_per_mol": 13729, "highest_polar_longitudinal_frequency_cm-1": 860, "lines": [{"frequency_cm-1": 63, "symmetry": "Au (∥ c)", "relative_intensity": 2, "raman_active": false, "kinetic_energy": "Sr 86%"}, {"frequency_cm-1": 81, "symmetry": "Eg", "relative_intensity": null, "raman_active": true, "kinetic_energy": "Sr 99%"}, {"frequency_cm-1": 90, "symmetry": "Eu (⊥ c)", "relative_intensity": 12, "raman_active": false, "kinetic_energy": "Sr 84%"}, {"frequency_cm-1": 102, "symmetry": "Ag", "relative_intensity": null, "raman_active": true, "kinetic_energy": "Sr 94%"}, {"frequency_cm-1": 136, "symmetry": "Bg", "relative_intensity": null, "raman_active": true, "kinetic_energy": "Sb 69%, O 29%"}, {"frequency_cm-1": 143, "symmetry": "Ag", "relative_intensity": null, "raman_active": true, "kinetic_energy": "Sb 74%, O 18%"}, {"frequency_cm-1": 160, "symmetry": "Bu", "relative_intensity": null, "raman_active": false, "kinetic_energy": "Sb 63%, O 22%"}, {"frequency_cm-1": 169, "symmetry": "Bg", "relative_intensity": null, "raman_active": true, "kinetic_energy": "O 80%"}, {"frequency_cm-1": 170, "symmetry": "Eu (⊥ c)", "relative_intensity": 0, "raman_active": false, "kinetic_energy": "Sb 79%"}, {"frequency_cm-1": 180, "symmetry": "Ag", "relative_intensity": null, "raman_active": true, "kinetic_energy": "Sb 73%"}, {"frequency_cm-1": 191, "symmetry": "Eg", "relative_intensity": null, "raman_active": true, "kinetic_energy": "Sb 68%, O 18%"}, {"frequency_cm-1": 194, "symmetry": "Bg", "relative_intensity": null, "raman_active": true, "kinetic_energy": "Sb 68%, O 24%"}, {"frequency_cm-1": 218, "symmetry": "Au (∥ c)", "relative_intensity": 0, "raman_active": false, "kinetic_energy": "O 82%, Al 17%"}, {"frequency_cm-1": 241, "symmetry": "Ag", "relative_intensity": null, "raman_active": true, "kinetic_energy": "O 74%, Al 23%"}, {"frequency_cm-1": 241, "symmetry": "Bu", "relative_intensity": null, "raman_active": false, "kinetic_energy": "Al 51%, O 48%"}, {"frequency_cm-1": 256, "symmetry": "Bu", "relative_intensity": null, "raman_active": false, "kinetic_energy": "O 57%, Al 43%"}, {"frequency_cm-1": 261, "symmetry": "Eg", "relative_intensity": null, "raman_active": true, "kinetic_energy": "O 58%, Al 40%"}, {"frequency_cm-1": 270, "symmetry": "Eu (⊥ c)", "relative_intensity": 4, "raman_active": false, "kinetic_energy": "O 83%"}, {"frequency_cm-1": 288, "symmetry": "Au (∥ c)", "relative_intensity": 3, "raman_active": false, "kinetic_energy": "Al 62%, O 37%"}, {"frequency_cm-1": 299, "symmetry": "Eu (⊥ c)", "relative_intensity": 5, "raman_active": false, "kinetic_energy": "O 65%, Al 20%"}, {"frequency_cm-1": 310, "symmetry": "Eu (⊥ c)", "relative_intensity": 14, "raman_active": false, "kinetic_energy": "O 60%, Sb 27%"}, {"frequency_cm-1": 321, "symmetry": "Eg", "relative_intensity": null, "raman_active": true, "kinetic_energy": "O 61%, Al 37%"}, {"frequency_cm-1": 322, "symmetry": "Ag", "relative_intensity": null, "raman_active": true, "kinetic_energy": "O 63%, Al 31%"}, {"frequency_cm-1": 323, "symmetry": "Au (∥ c)", "relative_intensity": 3, "raman_active": false, "kinetic_energy": "O 79%, Al 16%"}, {"frequency_cm-1": 333, "symmetry": "Bg", "relative_intensity": null, "raman_active": true, "kinetic_energy": "O 73%"}, {"frequency_cm-1": 355, "symmetry": "Bu", "relative_intensity": null, "raman_active": false, "kinetic_energy": "O 64%, Al 24%"}, {"frequency_cm-1": 362, "symmetry": "Eg", "relative_intensity": null, "raman_active": true, "kinetic_energy": "Al 52%, O 42%"}, {"frequency_cm-1": 377, "symmetry": "Bg", "relative_intensity": null, "raman_active": true, "kinetic_energy": "O 63%, Al 36%"}, {"frequency_cm-1": 380, "symmetry": "Ag", "relative_intensity": null, "raman_active": true, "kinetic_energy": "O 80%, Al 17%"}, {"frequency_cm-1": 383, "symmetry": "Bu", "relative_intensity": null, "raman_active": false, "kinetic_energy": "O 86%", "motion": "stretches Al–O"}, {"frequency_cm-1": 390, "symmetry": "Eu (⊥ c)", "relative_intensity": 16, "raman_active": false, "kinetic_energy": "Al 53%, O 43%"}, {"frequency_cm-1": 391, "symmetry": "Au (∥ c)", "relative_intensity": 39, "raman_active": false, "kinetic_energy": "O 69%, Sb 23%"}, {"frequency_cm-1": 401, "symmetry": "Bu", "relative_intensity": null, "raman_active": false, "kinetic_energy": "O 69%, Al 30%"}, {"frequency_cm-1": 410, "symmetry": "Eu (⊥ c)", "relative_intensity": 0, "raman_active": false, "kinetic_energy": "O 70%, Al 27%"}, {"frequency_cm-1": 410, "symmetry": "Au (∥ c)", "relative_intensity": 5, "raman_active": false, "kinetic_energy": "Al 45%, O 31%, Sb 24%"}, {"frequency_cm-1": 414, "symmetry": "Eg", "relative_intensity": null, "raman_active": true, "kinetic_energy": "O 59%, Al 41%"}, {"frequency_cm-1": 425, "symmetry": "Bg", "relative_intensity": null, "raman_active": true, "kinetic_energy": "Al 50%, O 32%, Sb 17%"}, {"frequency_cm-1": 434, "symmetry": "Eg", "relative_intensity": null, "raman_active": true, "kinetic_energy": "O 76%, Al 23%", "motion": "stretches Al–O"}, {"frequency_cm-1": 437, "symmetry": "Eu (⊥ c)", "relative_intensity": 23, "raman_active": false, "kinetic_energy": "O 85%", "motion": "stretches Al–O"}, {"frequency_cm-1": 440, "symmetry": "Ag", "relative_intensity": null, "raman_active": true, "kinetic_energy": "O 69%, Al 24%", "motion": "stretches Al–O"}, {"frequency_cm-1": 441, "symmetry": "Bg", "relative_intensity": null, "raman_active": true, "kinetic_energy": "O 51%, Al 47%", "motion": "stretches Al–O"}, {"frequency_cm-1": 443, "symmetry": "Au (∥ c)", "relative_intensity": 4, "raman_active": false, "kinetic_energy": "Al 55%, O 44%", "motion": "stretches Al–O"}, {"frequency_cm-1": 458, "symmetry": "Bu", "relative_intensity": null, "raman_active": false, "kinetic_energy": "Al 66%, O 26%", "motion": "stretches Al–O"}, {"frequency_cm-1": 468, "symmetry": "Bg", "relative_intensity": null, "raman_active": true, "kinetic_energy": "O 85%", "motion": "stretches Al–O"}, {"frequency_cm-1": 468, "symmetry": "Ag", "relative_intensity": null, "raman_active": true, "kinetic_energy": "O 67%, Al 29%", "motion": "stretches Al–O"}, {"frequency_cm-1": 471, "symmetry": "Eg", "relative_intensity": null, "raman_active": true, "kinetic_energy": "O 51%, Al 42%", "motion": "stretches Al–O"}, {"frequency_cm-1": 492, "symmetry": "Bg", "relative_intensity": null, "raman_active": true, "kinetic_energy": "Al 47%, O 47%"}, {"frequency_cm-1": 493, "symmetry": "Bu", "relative_intensity": null, "raman_active": false, "kinetic_energy": "O 87%", "motion": "stretches Al–O"}, {"frequency_cm-1": 497, "symmetry": "Au (∥ c)", "relative_intensity": 2, "raman_active": false, "kinetic_energy": "O 76%, Al 24%", "motion": "stretches Al–O"}, {"frequency_cm-1": 502, "symmetry": "Ag", "relative_intensity": null, "raman_active": true, "kinetic_energy": "Al 58%, O 39%"}, {"frequency_cm-1": 515, "symmetry": "Eu (⊥ c)", "relative_intensity": 100, "raman_active": false, "kinetic_energy": "O 56%, Al 44%", "motion": "stretches Al–O"}, {"frequency_cm-1": 521, "symmetry": "Ag", "relative_intensity": null, "raman_active": true, "kinetic_energy": "O 52%, Al 40%"}, {"frequency_cm-1": 523, "symmetry": "Bg", "relative_intensity": null, "raman_active": true, "kinetic_energy": "O 82%, Al 18%", "motion": "stretches Al–O"}, {"frequency_cm-1": 532, "symmetry": "Eg", "relative_intensity": null, "raman_active": true, "kinetic_energy": "O 93%", "motion": "stretches Al–O"}, {"frequency_cm-1": 541, "symmetry": "Eu (⊥ c)", "relative_intensity": 26, "raman_active": false, "kinetic_energy": "O 73%, Al 26%", "motion": "stretches Al–O"}, {"frequency_cm-1": 542, "symmetry": "Au (∥ c)", "relative_intensity": 99, "raman_active": false, "kinetic_energy": "O 63%, Al 36%", "motion": "stretches Al–O"}, {"frequency_cm-1": 555, "symmetry": "Ag", "relative_intensity": null, "raman_active": true, "kinetic_energy": "O 89%", "motion": "stretches Al–O"}, {"frequency_cm-1": 559, "symmetry": "Eg", "relative_intensity": null, "raman_active": true, "kinetic_energy": "O 83%, Al 17%", "motion": "stretches Al–O"}, {"frequency_cm-1": 576, "symmetry": "Bu", "relative_intensity": null, "raman_active": false, "kinetic_energy": "O 82%, Al 15%", "motion": "stretches Al–O"}, {"frequency_cm-1": 582, "symmetry": "Eg", "relative_intensity": null, "raman_active": true, "kinetic_energy": "O 88%", "motion": "stretches Al–O and Sb–O"}, {"frequency_cm-1": 593, "symmetry": "Bu", "relative_intensity": null, "raman_active": false, "kinetic_energy": "O 85%", "motion": "stretches Al–O and Sb–O"}, {"frequency_cm-1": 595, "symmetry": "Eu (⊥ c)", "relative_intensity": 15, "raman_active": false, "kinetic_energy": "O 69%, Al 29%", "motion": "stretches Al–O and Sb–O"}, {"frequency_cm-1": 595, "symmetry": "Ag", "relative_intensity": null, "raman_active": true, "kinetic_energy": "O 66%, Al 30%", "motion": "stretches Al–O"}, {"frequency_cm-1": 595, "symmetry": "Bg", "relative_intensity": null, "raman_active": true, "kinetic_energy": "O 87%", "motion": "stretches Sb–O"}, {"frequency_cm-1": 614, "symmetry": "Bg", "relative_intensity": null, "raman_active": true, "kinetic_energy": "O 92%"}, {"frequency_cm-1": 622, "symmetry": "Au (∥ c)", "relative_intensity": 0, "raman_active": false, "kinetic_energy": "O 94%", "motion": "stretches Al–O"}, {"frequency_cm-1": 628, "symmetry": "Ag", "relative_intensity": null, "raman_active": true, "kinetic_energy": "O 98%"}, {"frequency_cm-1": 641, "symmetry": "Eu (⊥ c)", "relative_intensity": 2, "raman_active": false, "kinetic_energy": "O 82%", "motion": "stretches Sb–O and Al–O"}, {"frequency_cm-1": 646, "symmetry": "Ag", "relative_intensity": null, "raman_active": true, "kinetic_energy": "O 81%", "motion": "stretches Sb–O"}, {"frequency_cm-1": 650, "symmetry": "Eg", "relative_intensity": null, "raman_active": true, "kinetic_energy": "O 82%", "motion": "stretches Al–O and Sb–O"}, {"frequency_cm-1": 658, "symmetry": "Au (∥ c)", "relative_intensity": 1, "raman_active": false, "kinetic_energy": "O 92%", "motion": "stretches Sb–O"}, {"frequency_cm-1": 665, "symmetry": "Eu (⊥ c)", "relative_intensity": 14, "raman_active": false, "kinetic_energy": "O 81%, Al 15%", "motion": "stretches Sb–O"}, {"frequency_cm-1": 694, "symmetry": "Bu", "relative_intensity": null, "raman_active": false, "kinetic_energy": "O 80%, Al 18%", "motion": "stretches Al–O"}, {"frequency_cm-1": 711, "symmetry": "Bg", "relative_intensity": null, "raman_active": true, "kinetic_energy": "O 75%, Al 22%", "motion": "stretches Al–O"}, {"frequency_cm-1": 725, "symmetry": "Ag", "relative_intensity": null, "raman_active": true, "kinetic_energy": "O 94%", "motion": "stretches Al–O and Sb–O"}, {"frequency_cm-1": 737, "symmetry": "Bu", "relative_intensity": null, "raman_active": false, "kinetic_energy": "O 92%", "motion": "stretches Sb–O and Al–O"}, {"frequency_cm-1": 741, "symmetry": "Bg", "relative_intensity": null, "raman_active": true, "kinetic_energy": "O 93%", "motion": "stretches Sb–O and Al–O"}, {"frequency_cm-1": 757, "symmetry": "Au (∥ c)", "relative_intensity": 2, "raman_active": false, "kinetic_energy": "O 96%", "motion": "stretches Al–O and Sb–O"}, {"frequency_cm-1": 767, "symmetry": "Eg", "relative_intensity": null, "raman_active": true, "kinetic_energy": "O 89%", "motion": "stretches Al–O"}, {"frequency_cm-1": 781, "symmetry": "Eu (⊥ c)", "relative_intensity": 16, "raman_active": false, "kinetic_energy": "O 90%", "motion": "stretches Al–O and Sb–O"}, {"frequency_cm-1": 782, "symmetry": "Ag", "relative_intensity": null, "raman_active": true, "kinetic_energy": "O 97%", "motion": "stretches Sb–O and Al–O"}, {"frequency_cm-1": 803, "symmetry": "Eu (⊥ c)", "relative_intensity": 21, "raman_active": false, "kinetic_energy": "O 91%", "motion": "stretches Sb–O and Al–O"}, {"frequency_cm-1": 846, "symmetry": "Bg", "relative_intensity": null, "raman_active": true, "kinetic_energy": "O 87%", "motion": "stretches Al–O and Sb–O"}]}, "structure": {"cell": {"a": 9.792, "c": 8.779}, "sites": [["Sr", "4e", 0, 0, 0.224], ["Al", "16i", 0.1489, 0.3334, 0.1658], ["Sb", "8h", 0.1648, 0.6488, 0], ["O", "8h", 0.1489, 0.1981, 0], ["O", "8h", 0.1584, 0.4513, 0], ["O", "16i", 0.0395, 0.6679, 0.174], ["O", "16i", 0.1543, 0.1986, 0.3304]], "relaxed_in": "r²SCAN", "starting_structure": "a guess, made by putting other elements into another crystal's structure, and relaxing or resizing it with learned potentials"}, "ground_state": {"method": "r²SCAN", "program": "dft", "energy_above_hull_meV_per_atom": 1, "magnetic_order": "none"}, "notes_on_the_results": {"notes": ["The second strongest line, at 542 cm⁻¹, is 99% as strong as the strongest, so a small error could make them change places.", "The Born charges, as means over directions and each element's atoms, are 2.69 for Sr, 2.96 for Al, 4.44 for Sb and −1.95 for O. A line's dipole needn't follow from the mean Born charges, since their principal values run from −2.59 to −1.29 for O."]}, "run_times": {"this_property": ["r²SCAN DFPT Γ-point phonons, permittivity and Born charges with their ground state (38 atoms, 3×3×3 k-mesh, further k-points of its own for the field's response): 68 s on 16 vCPUs (AMD EPYC)."]}}